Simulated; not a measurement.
{"formula": "FrLiLa2O4", "space_group": "Cmcm", "property": "Bader charges", "method": {"name": "r²SCAN, with Bader's analysis of the density", "program": "our DFT code", "known_error": "In our tests on over 100 crystals, our DFT code's and VASP's mean charges of an element differed by 0.01 e in the median, and by about 0.3 e at most, in perchlorates, where our DFT code's match a calculation with all the electrons."}, "notes": ["A Bader charge is not an oxidation state: in a salt it's usually smaller, and in an alloy it also counts how the atoms share the space.", "Our own script averages the atoms' charges, and gives any maximum of the density on a bond between two like atoms of a non-metal or metalloid to those atoms.", "The values leave out spin–orbit coupling.", "The remaining notes are on the crystal's structure and ground state.", "Nearly all the compounds of Fr from which the hull is built are copies of like elements' compounds, so a missing competing phase is likelier than usual.", "The gap in r²SCAN is typically 20 to 30% too narrow, by our tests."], "values": {"mean_charges_e": {"Fr": 0.79, "Li": 0.88, "La": 2.05, "O": -1.44}, "mean_basin_volumes_Å3": {"Fr": 35.4, "Li": 3.1, "La": 19.7, "O": 16.7}}, "structure": {"cell": {"a": 3.752, "b": 12.697, "c": 12.139}, "sites": [["Fr", "4c", 0, 0.0989, 0.25], ["Li", "4c", 0, 0.8153, 0.25], ["La", "8f", 0, 0.3661, 0.0568], ["O", "4a", 0, 0, 0], ["O", "4c", 0, 0.3854, 0.25], ["O", "8f", 0, 0.2442, 0.5986]], "relaxed_in": "r²SCAN", "starting_structure": "a guess, made by putting other elements into another crystal's structure, with its cell estimated from like compounds, by learned potentials and a fit to DFT's volumes"}, "ground_state": {"method": "r²SCAN", "program": "our DFT code", "energy_above_hull_meV_per_atom": 0, "magnetic_order": "none"}, "run_times": {"this_property": ["Our DFT code, r²SCAN single point with Bader charges (16 atoms, 180 k-points): 75 s on 4 vCPUs (Intel Xeon)."]}}